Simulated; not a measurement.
{"series": "Ordered monolayers: R–PO(OH)₂ → RPO₃H* + ½ H₂; bare Al(111); 4.84 molecules per nm²", "what_changes": "the tail", "about": "These values are gathered from the members' own records, and the series may have further members that aren't given here. A pair of members is compared in the methods that have both. The methods disagree on it if two put it in opposite orders, each by more than any stated margin, and it's otherwise too close to tell if one is within that margin. Signs are counted likewise. A percentage is null where the mean size is within the margin. Agreement between methods doesn't show that they're right.", "quantities": [{"quantity": "the energy of the equation, per molecule, in eV", "methods_and_checks": ["Plane-wave PAW DFT in VASP 6.6.1, at 0 K with no vibrations. rev-vdW-DF2 relaxed the structures, and r²SCAN+rVV10, optB88-vdW and BEEF-vdW are single points on those. This slab is thin: in single points with six more planes, three layers bound 0.05 to 0.14 eV (3 to 4%) more weakly, and their changes of work function were up to 0.1 eV (8%) more negative. These calculations missed our marks against measured monolayers, as their changes of work function are off by 69 to 87%, mostly too negative, and their energies are unchecked. A second, harder search of 55 random layers found a packing over 0.1 eV lower for 3 of them, by up to 0.3 eV (16%). It moved their changes of work function, which depend strongly on the packing, by about 0.14 eV (12%) on average, and by up to 1.6 eV."], "members": [{"member": "R = ethyl", "rev-vdW-DF2": -2.52, "r²SCAN+rVV10": -2.57, "optB88-vdW": -2.75, "BEEF-vdW": -2.15}, {"member": "R = butyl", "rev-vdW-DF2": -2.68, "r²SCAN+rVV10": -2.73, "optB88-vdW": -2.98, "BEEF-vdW": -2.28}, {"member": "R = phenyl", "rev-vdW-DF2": -2.78, "r²SCAN+rVV10": -2.82, "optB88-vdW": -3.09, "BEEF-vdW": -2.26}, {"member": "R = benzyl", "rev-vdW-DF2": -2.63, "r²SCAN+rVV10": -2.69, "optB88-vdW": -2.97, "BEEF-vdW": -2.08}, {"member": "R = octyl", "rev-vdW-DF2": -3.02, "r²SCAN+rVV10": -3.08, "optB88-vdW": -3.46, "BEEF-vdW": -2.5}, {"member": "R = 11-aminoundecyl", "rev-vdW-DF2": -3.37, "r²SCAN+rVV10": -3.45, "optB88-vdW": -3.95, "BEEF-vdW": -2.75}, {"member": "R = 11-hydroxyundecyl", "rev-vdW-DF2": -3.33, "r²SCAN+rVV10": -3.41, "optB88-vdW": -3.91, "BEEF-vdW": -2.75}, {"member": "R = undec-10-enyl", "rev-vdW-DF2": -3.25, "r²SCAN+rVV10": -3.31, "optB88-vdW": -3.78, "BEEF-vdW": -2.69}, {"member": "R = undecyl", "rev-vdW-DF2": -3.27, "r²SCAN+rVV10": -3.34, "optB88-vdW": -3.82, "BEEF-vdW": -2.67}, {"member": "R = 12,12,12-trifluorododecyl", "rev-vdW-DF2": -3.37, "r²SCAN+rVV10": -3.48, "optB88-vdW": -4.0, "BEEF-vdW": -2.76}, {"member": "R = biphenyl-4-yl", "rev-vdW-DF2": -2.96, "r²SCAN+rVV10": -3.02, "optB88-vdW": -3.42, "BEEF-vdW": -2.34}, {"member": "R = dodecyl", "rev-vdW-DF2": -3.35, "r²SCAN+rVV10": -3.42, "optB88-vdW": -3.94, "BEEF-vdW": -2.72}, {"member": "R = octadecyl", "rev-vdW-DF2": -3.85, "r²SCAN+rVV10": -3.93, "optB88-vdW": -4.66, "BEEF-vdW": -3.08}], "agreement": {"margin": 0.1, "all methods": {"on_each_member's_sign": {"agree": 13, "disagree": 0}, "on_each_pair's_order": {"agree": 57, "disagree": 0, "too_close_to_tell": 21}}, "r²SCAN+rVV10 against rev-vdW-DF2": {"on_each_member's_sign": {"agree": 13, "disagree": 0}, "on_each_pair's_order": {"agree": 62, "disagree": 0, "too_close_to_tell": 16}, "mean_difference": -0.0669, "mean_absolute_difference_as_percent_of_the_mean_size": 2.2, "mean_absolute_difference_in_changes_between_members_as_percent_of_their_mean_size": 4.6}, "optB88-vdW against rev-vdW-DF2": {"on_each_member's_sign": {"agree": 13, "disagree": 0}, "on_each_pair's_order": {"agree": 62, "disagree": 0, "too_close_to_tell": 16}, "mean_difference": -0.488, "mean_absolute_difference_as_percent_of_the_mean_size": 15.7, "mean_absolute_difference_in_changes_between_members_as_percent_of_their_mean_size": 42.8}, "BEEF-vdW against rev-vdW-DF2": {"on_each_member's_sign": {"agree": 13, "disagree": 0}, "on_each_pair's_order": {"agree": 57, "disagree": 0, "too_close_to_tell": 21}, "mean_difference": 0.565, "mean_absolute_difference_as_percent_of_the_mean_size": 18.2, "mean_absolute_difference_in_changes_between_members_as_percent_of_their_mean_size": 25.7}}}, {"quantity": "the change of work function, in eV"}]}